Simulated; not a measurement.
{"material": "P2₁/m V₂O₅(001) on P2₁/c NdCuS₂(001)", "family": "junctions of semiconductors and insulators", "design": {"substrate": "NdCuS2", "film": "V2O5", "fit": 1}, "method": "One abrupt interface between two stoichiometric slabs in vacuum, at 0 K, with the film strained to the substrate. Indices are on the axes of each space group's standard setting. Each crystal was relaxed beforehand in r²SCAN+rVV10 in VASP. The learned potential PET-MAD ranked its faces and endings, and with D3 chose the arrangement, and but for magnetic metals and some other magnets set the film's thinning and inner displacements and each slab's far face, which DFT holds as they are. r²SCAN+rVV10 in our DFT code (PAW, 480 eV, dipole correction) relaxed up to 6 Å on each side of the interface, and the same atoms of each slab alone, for up to three pairs of endings. The values are those of the pair with the highest work of separation less the cost of its two cuts, which is the potential's less what the bare slabs gain in DFT. Band edges are those of the unstrained bulk crystals in HSE06, plus any spin–orbit shift from r²SCAN in VASP, lined up by the atoms' potentials in each slab's middle, and followed to the interface along any field there.", "check_against_measurements": {"summary": "The valence offsets were compared with published measurements on 103 pairs, whatever face was measured, and the conduction offsets on 40, many of them derived from measured gaps. They were 0.91 and 0.93 eV off (root mean square). Half of the valence offsets were within 0.38 eV, but 19 missed by over 1 eV, and the worst by 3.9 eV. Sorted afterwards, those with a face that is said to be made neutral by a partly filled plane, or with a warning of a field, did no better than predicting no change, and those with a gap of over 6 eV were about 1.2 eV off. The work and the dipole are unchecked. About a fifth of the library was added after this comparison: most of its magnets, ordered alloys and semimetals, every crystal of over 24 atoms, and those with Pr, Nd or a noble gas.", "properties": {"valence offset": {"bar": "missed, with a mean error in a change of 0.92 eV, against a bar of 0.35 and 1.76 for predicting no change", "least_change_taken_as_resolved": "0.95 eV"}, "conduction offset": {"bar": "missed, with a mean error in a change of 0.70 eV, against a bar of 0.35 and 1.42 for predicting no change", "least_change_taken_as_resolved": "0.95 eV"}}}, "warnings": ["The 4f electrons of Nd are held in the core, as for a trivalent atom, by pslibrary's PAW files with an added f projector that was set by agreement with VASP.", "In real NdCuS₂, 4f levels can lie inside this gap, which may then be narrower, and neither code has them.", "Nothing tests how far the two crystals would react in time, or whether this interface could be grown. Other faces, endings or oxygen contents can give very different values."], "caution": "Some of these results are doubtful; see the notes after them.", "substrate": {"formula": "NdCuS2", "space_group": "P2_1/c", "lattice_lengths_A": [6.496, 7.172, 6.826], "face": "(001)", "cells_in_the_ending": 1, "outer_planes_before_relaxing": "S, Cu at 0.4 Å, NdS at 1.4 Å, NdS at 1.9 Å (the cut goes through a plane of S₂, and leaves it partly filled, with S)", "on_the_relaxed_bare_face": "each element's outermost atom lies at a depth of 0.0 Å for S, 1.3 Å for Nd and 1.3 Å for Cu", "hse06_gap_eV": 2.07, "r2scan_rvv10_gap_without_spin_orbit_coupling_eV": 1.39, "spin_orbit_coupling_included": true, "bare_ionisation_energy_eV": 5.77, "bare_electron_affinity_eV": 3.69}, "film": {"formula": "V2O5", "space_group": "P2_1/m", "lattice_lengths_A": [6.248, 3.549, 6.996], "face": "(001)", "cells_in_the_ending": 1, "outer_planes_before_relaxing": "O, VO at 1.5 Å, O₂ at 2.2 Å, V at 2.8 Å", "on_the_relaxed_bare_face": "each element's outermost atom lies at a depth of 0.0 Å for O and 1.5 Å for V", "note": "The lattice lengths are the unstrained crystal's, and the bare levels the strained film's.", "hse06_gap_eV": 2.83, "r2scan_rvv10_gap_without_spin_orbit_coupling_eV": 1.75, "spin_orbit_coupling_included": false, "bare_ionisation_energy_eV": 9.76, "bare_electron_affinity_eV": 6.93}, "fit": "2 cells of V₂O₅(001) on 1 of NdCuS₂(001), with [100] along [100], in 46.6 Å² and 140 atoms; the film is strained by +4.0% and +1.0% in the plane and −1.2% along its normal", "values": {"valence_offset_eV": -1.95, "conduction_offset_eV": -1.19, "work_of_separation_J_per_m2": 0.8, "shortest_distance_across_A": 2.35, "interface_dipole_eV": 2.05, "alignment": "staggered (type II), with the lower conduction edge in V₂O₅ and the higher valence edge in NdCuS₂"}, "standard_errors": {"valence_offset_eV": 0.2, "conduction_offset_eV": 0.2, "interface_dipole_eV": 0.2}, "definitions": {"valence_offset_eV": "The film's valence edge less the substrate's.", "conduction_offset_eV": "The film's conduction edge less the substrate's.", "work_of_separation_J_per_m2": "The energy to part the interface into two relaxed slabs, with the film still strained.", "shortest_distance_across_A": "The shortest distance between an atom of the substrate and one of the film.", "interface_dipole_eV": "How far joining raises the film's levels against the substrate's, from where a common vacuum level puts them.", "standard_errors": "Rough allowances for tied endings, a field in a slab, charge in r²SCAN's bands or a semimetal's gap on the k-mesh. They aren't statistical, and leave out the method's own error."}, "search": ["the learned potential PET-MAD, with D3's dispersion, relaxed 32 placings, and has a work of separation of 0.99 J/m² for this one", "NdCuS₂ ends, before relaxing and in one cell of its face, in S, Cu at 0.4 Å, NdS at 1.4 Å, NdS at 1.9 Å (the cut goes through a plane of S₂, and leaves it partly filled, with S)", "V₂O₅ ends, before relaxing and in one cell of its face, in O, VO at 1.5 Å, O₂ at 2.2 Å, V at 2.8 Å", "the potential has no spin, and was given La in place of Nd"], "other_endings": [], "bonding": "shortest distance across 2.35 Å (O–Nd, the film's atom first); contacts within 1.17 times their covalent radii and 0.7 Å of both atoms' shortest: O–Nd 8.6 per nm² at 2.35–2.93 Å", "structure": {"cell_A": [[6.496, 0.0, 0.0], [0.0, 7.172, 0.0], [0.0, 0.0, 60.48]], "symbols": "S Cu Nd S S Nd Cu S S Cu Nd S S Nd Cu S S Cu Nd S S Nd Cu S S Cu Nd S S Nd Cu S S Cu Nd S S Nd Cu S S Cu Nd S S Nd Cu S S Cu Nd S S Nd Cu S O O V O O V O O V O O V O O O O V O O V O O V O O V O O O O V O O V O O V O O V O O O O V O O V O O V O O V O O O O V O O V O O V O O V O O O O V O O V O O V O O V O O", "substrate_atoms": 56, "positions_from_the_learned_potential_A": [[2.6, 5.08, 7.82], [0.97, 4.68, 9.38], [1.93, 0.26, 9.16], [5.82, 6.42, 9.44], [0.25, 2.6, 9.61], [4.3, 4.09, 9.81], [5.62, 1.14, 10.95], [3.4, 1.67, 11.11], [2.24, 5.56, 11.27], [6.48, 6.02, 11.66], [1.38, 3.18, 12.6], [5.27, 4.41, 12.82], [6.37, 0.83, 13.17], [3.78, 6.82, 13.32], [5.13, 2.46, 14.3], [2.91, 1.97, 14.69], [1.79, 5.2, 14.7], [6.06, 4.71, 15.09], [0.92, 0.37, 16.03], [4.82, 6.35, 16.21], [5.91, 2.76, 16.56], [3.31, 3.96, 16.74], [4.66, 1.12, 17.68], [2.44, 1.62, 18.07], [1.32, 5.56, 18.08], [5.59, 6.05, 18.47], [0.45, 3.22, 19.41], [4.35, 4.41, 19.59], [5.44, 0.83, 19.94], [2.84, 6.8, 20.12], [4.19, 2.46, 21.06], [1.97, 1.97, 21.45], [0.85, 5.2, 21.46], [5.12, 4.71, 21.85], [6.48, 0.37, 22.79], [3.88, 6.35, 22.97], [4.97, 2.76, 23.32], [2.37, 3.96, 23.5], [3.72, 1.12, 24.44], [1.5, 1.62, 24.83], [0.38, 5.56, 24.84], [4.65, 6.05, 25.23], [6.04, 3.26, 26.31], [3.43, 4.42, 26.33], [4.54, 0.81, 26.64], [1.9, 6.77, 27.01], [3.28, 2.44, 27.73], [1.05, 2.01, 28.27], [6.48, 5.2, 28.6], [4.24, 4.77, 28.54], [5.56, 0.49, 29.8], [3.01, 6.23, 29.75], [4.0, 2.87, 29.88], [1.47, 3.97, 31.0], [2.44, 1.2, 29.94], [1.03, 1.42, 31.61], [1.56, 5.41, 52.66], [3.77, 5.4, 51.3], [1.98, 5.4, 51.16], [1.86, 3.61, 50.55], [6.38, 5.4, 50.52], [4.89, 5.4, 49.92], [4.56, 3.61, 49.52], [2.46, 5.41, 48.94], [2.14, 3.61, 48.55], [0.63, 3.62, 47.98], [5.17, 5.4, 47.91], [5.04, 3.58, 47.31], [3.26, 3.62, 47.17], [1.44, 5.49, 45.77], [5.46, 3.54, 45.8], [3.65, 5.4, 44.41], [1.86, 5.43, 44.25], [1.74, 3.61, 43.64], [6.25, 5.33, 43.61], [4.76, 5.44, 43.01], [4.44, 3.62, 42.59], [2.42, 5.4, 42.07], [2.1, 3.59, 41.65], [0.61, 3.7, 41.05], [5.12, 5.42, 41.02], [5.01, 3.6, 40.41], [3.22, 3.62, 40.25], [1.4, 5.49, 38.86], [5.43, 3.54, 38.89], [3.59, 5.41, 37.46], [1.74, 5.44, 37.35], [1.69, 3.64, 36.72], [6.23, 5.4, 36.7], [4.71, 5.43, 36.14], [4.36, 3.63, 35.6], [2.32, 5.43, 35.12], [2.01, 3.65, 34.77], [0.53, 3.67, 34.15], [4.96, 5.42, 34.18], [4.83, 3.68, 33.52], [3.07, 3.74, 33.18], [5.56, 3.91, 32.09], [1.56, 1.82, 52.66], [3.77, 1.82, 51.3], [1.98, 1.82, 51.16], [1.86, 0.03, 50.55], [6.38, 1.82, 50.52], [4.89, 1.81, 49.92], [4.56, 0.02, 49.52], [2.46, 1.82, 48.94], [2.14, 0.02, 48.55], [0.63, 0.03, 47.98], [5.17, 1.81, 47.91], [5.04, 7.17, 47.31], [3.26, 0.04, 47.17], [1.44, 1.9, 45.77], [5.46, 7.12, 45.8], [3.65, 1.82, 44.41], [1.86, 1.84, 44.25], [1.74, 0.02, 43.64], [6.25, 1.74, 43.61], [4.76, 1.85, 43.01], [4.44, 0.04, 42.59], [2.42, 1.82, 42.07], [2.1, 0.0, 41.65], [0.61, 0.11, 41.05], [5.12, 1.83, 41.02], [5.01, 0.02, 40.41], [3.22, 0.04, 40.25], [1.4, 1.9, 38.86], [5.43, 7.12, 38.89], [3.6, 1.86, 37.43], [1.77, 1.87, 37.35], [1.68, 0.07, 36.74], [6.23, 1.87, 36.64], [4.71, 1.85, 36.09], [4.4, 0.06, 35.66], [2.32, 1.85, 35.05], [1.92, 0.06, 34.81], [0.43, 0.02, 34.24], [4.95, 1.85, 34.0], [4.76, 0.02, 33.57], [3.05, 7.14, 33.35], [5.24, 6.91, 32.05]], "relaxed_positions_A": [[2.6, 5.08, 7.82], [0.97, 4.68, 9.38], [1.93, 0.26, 9.16], [5.82, 6.42, 9.44], [0.25, 2.6, 9.61], [4.3, 4.09, 9.81], [5.62, 1.14, 10.95], [3.4, 1.67, 11.11], [2.24, 5.56, 11.27], [6.48, 6.02, 11.66], [1.38, 3.18, 12.6], [5.27, 4.41, 12.82], [6.37, 0.83, 13.17], [3.78, 6.82, 13.32], [5.13, 2.46, 14.3], [2.91, 1.97, 14.69], [1.79, 5.2, 14.7], [6.06, 4.71, 15.09], [0.92, 0.37, 16.03], [4.82, 6.35, 16.21], [5.91, 2.76, 16.56], [3.31, 3.96, 16.74], [4.66, 1.12, 17.68], [2.44, 1.62, 18.07], [1.32, 5.56, 18.08], [5.59, 6.05, 18.47], [0.45, 3.22, 19.41], [4.35, 4.41, 19.59], [5.44, 0.83, 19.94], [2.84, 6.8, 20.12], [4.19, 2.46, 21.06], [1.97, 1.97, 21.45], [0.85, 5.2, 21.46], [5.12, 4.71, 21.85], [6.48, 0.37, 22.79], [3.88, 6.35, 22.97], [4.97, 2.76, 23.32], [2.37, 3.96, 23.5], [3.72, 1.12, 24.44], [1.5, 1.62, 24.83], [0.38, 5.56, 24.84], [4.65, 6.05, 25.23], [6.04, 3.24, 26.23], [3.46, 4.39, 26.31], [4.52, 0.8, 26.65], [1.91, 6.71, 26.96], [3.25, 2.44, 27.73], [1.02, 1.9, 28.14], [6.54, 5.16, 28.58], [4.3, 4.74, 28.55], [5.51, 0.49, 29.65], [3.01, 6.21, 29.68], [3.94, 2.87, 29.87], [1.47, 4.06, 31.21], [2.41, 1.2, 29.85], [0.95, 1.48, 31.47], [1.51, 5.44, 52.55], [3.73, 5.43, 51.19], [1.93, 5.43, 51.05], [1.81, 3.64, 50.44], [6.34, 5.43, 50.42], [4.84, 5.43, 49.82], [4.52, 3.64, 49.41], [2.42, 5.44, 48.83], [2.09, 3.64, 48.44], [0.59, 3.64, 47.87], [5.12, 5.42, 47.81], [5.0, 3.61, 47.2], [3.21, 3.65, 47.06], [1.4, 5.52, 45.67], [5.42, 3.57, 45.69], [3.61, 5.43, 44.3], [1.81, 5.45, 44.15], [1.7, 3.64, 43.54], [6.21, 5.36, 43.51], [4.72, 5.47, 42.91], [4.39, 3.65, 42.48], [2.38, 5.43, 41.96], [2.06, 3.62, 41.54], [0.56, 3.73, 40.94], [5.08, 5.45, 40.91], [4.97, 3.63, 40.3], [3.17, 3.65, 40.15], [1.36, 5.52, 38.76], [5.38, 3.57, 38.78], [3.56, 5.45, 37.35], [1.7, 5.49, 37.24], [1.67, 3.68, 36.62], [6.2, 5.43, 36.6], [4.67, 5.47, 36.03], [4.33, 3.67, 35.47], [2.34, 5.48, 35.02], [2.03, 3.68, 34.68], [0.56, 3.73, 33.97], [4.97, 5.46, 34.06], [4.87, 3.72, 33.41], [3.09, 3.77, 33.08], [5.57, 3.97, 31.96], [1.51, 1.85, 52.55], [3.73, 1.85, 51.19], [1.93, 1.85, 51.05], [1.81, 0.06, 50.44], [6.34, 1.85, 50.42], [4.84, 1.84, 49.82], [4.52, 0.05, 49.41], [2.42, 1.85, 48.83], [2.09, 0.05, 48.44], [0.59, 0.06, 47.87], [5.12, 1.84, 47.81], [5.0, 7.2, 47.2], [3.21, 0.07, 47.06], [1.4, 1.93, 45.67], [5.42, 7.15, 45.69], [3.61, 1.85, 44.3], [1.81, 1.87, 44.15], [1.7, 0.05, 43.54], [6.21, 1.77, 43.51], [4.72, 1.88, 42.91], [4.39, 0.07, 42.48], [2.38, 1.85, 41.96], [2.06, 0.03, 41.54], [0.56, 0.14, 40.94], [5.08, 1.86, 40.91], [4.97, 0.04, 40.3], [3.17, 0.07, 40.15], [1.36, 1.93, 38.76], [5.38, 7.15, 38.78], [3.57, 1.9, 37.31], [1.71, 1.9, 37.24], [1.65, 0.11, 36.64], [6.2, 1.91, 36.56], [4.68, 1.88, 35.99], [4.4, 0.1, 35.55], [2.32, 1.89, 34.96], [1.93, 0.08, 34.67], [0.43, 0.04, 34.07], [4.96, 1.9, 33.9], [4.81, 0.06, 33.44], [3.07, 7.21, 33.26], [5.23, 6.99, 31.89]], "largest_force_eV_per_A": 0.064}, "notes_on_the_results": {"warnings": ["NdCuS₂'s bare levels, and so the dipole, are those of its partly filled plane, and may be far from a real surface's. So may the line-up, where the crystals hardly bond.", "In r²SCAN's narrower gaps the two crystals' bands overlap, so charge that passes between them may make the offsets too small.", "The joined cell has rearranged, moving an atom of Cu in NdCuS₂ by 1.4 Å, and another search could end elsewhere.", "In the joined cell, through much of the slab of V₂O₅, some distances between neighbours have changed by about 0.3 Å beyond any strain, so it may no longer have the structure that is named."]}, "run_times": ["structure search with the learned potential PET-MAD and D3 (140 atoms): 596 s on 16 vCPUs (AMD EPYC).", "r²SCAN+rVV10 potentials and edges of a bulk crystal in our DFT code, 2 runs (14 to 16 atoms): 6 to 11 s each on 16 vCPUs (AMD EPYC, Intel Xeon).", "HSE06 band edges of a bulk crystal in our DFT code (16 atoms): 49 s on 16 vCPUs (Intel Xeon).", "HSE06 band edges of a bulk crystal in our DFT code (14 atoms): 11 s on 16 vCPUs (AMD EPYC).", "r²SCAN+rVV10 relaxation of a slab in our DFT code, 3 runs (56 to 140 atoms): 49 to 643 s each on 16 vCPUs (AMD EPYC).", "r²SCAN+rVV10 single point of a slab in our DFT code, 3 runs (56 to 140 atoms): 51 to 372 s each on 16 vCPUs (AMD EPYC, Intel Xeon)."]}